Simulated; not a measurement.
{"series": "Pairs of P on a site of N with a defect on a site of N in wurtzite GaN, at the charge 0", "what_changes": "the partner", "about": "These values are gathered from the members' own records, and the series may have further members that aren't given here. A pair of members is compared in the methods that have both. The methods disagree on it if two put it in opposite orders, each by more than any stated margin, and it's otherwise too close to tell if one is within that margin. Signs are counted likewise. A percentage is null where the mean size is within the margin. Agreement between methods doesn't show that they're right.", "quantities": [{"quantity": "the relaxation volume, in Å³", "methods_and_checks": ["Plane-wave PAW DFT, from supercells' stresses, with each method on its own lattice. Against measurements, and as a share of their mean size, HSE06 missed the volumes of 12 dopants in Si, Ge, GaAs and diamond by 20% on average, the pressure shifts of 16 levels in Si, Ge, GaAs and InP by 19%, and the traceless dipoles of 6 defects in Si and diamond by 26%, with every clear sign right. Most of those levels' shifts are largely the band's own. No other host was checked, and so no oxide or nitride."], "members": [{"member": "As on a site of N", "HSE06": 31.7, "DD-r²SCAN": 31.3, "r²SCAN": 31.7}, {"member": "F on a site of N", "HSE06": 19.8, "DD-r²SCAN": 19.3, "r²SCAN": 19.6}, {"member": "P on a site of N", "HSE06": 28.7, "DD-r²SCAN": 28.4, "r²SCAN": 28.7}, {"member": "a vacancy of N", "HSE06": 12.1, "DD-r²SCAN": 11.7, "r²SCAN": 11.8}], "agreement": {"margin": 0.7, "all methods": {"on_each_member's_sign": {"agree": 4, "disagree": 0}, "on_each_pair's_order": {"agree": 6, "disagree": 0}}, "DD-r²SCAN against HSE06": {"on_each_member's_sign": {"agree": 4, "disagree": 0}, "on_each_pair's_order": {"agree": 6, "disagree": 0}, "mean_difference": -0.4, "mean_absolute_difference_as_percent_of_the_mean_size": 1.7, "mean_absolute_difference_in_changes_between_members_as_percent_of_their_mean_size": 0.9}, "r²SCAN against HSE06": {"on_each_member's_sign": {"agree": 4, "disagree": 0}, "on_each_pair's_order": {"agree": 6, "disagree": 0}, "mean_difference": -0.125, "mean_absolute_difference_as_percent_of_the_mean_size": 0.5, "mean_absolute_difference_in_changes_between_members_as_percent_of_their_mean_size": 1.6}}}]}